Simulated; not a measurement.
{"series": "Adsorption of butyl compounds, BuX, on hydroxylated α-Al₂O₃(0001), with 15.3 bridging OH per nm²", "what_changes": "the head group X", "about": "These values are gathered from the members' own records, and the series may have further members that aren't given here. A pair of members is compared in the methods that have both. The methods disagree on it if two put it in opposite orders, each by more than any stated margin, and it's otherwise too close to tell if one is within that margin. Signs are counted likewise. A percentage is null where the mean size is within the margin. Agreement between methods doesn't show that they're right.", "quantities": [{"quantity": "adsorption energy, in eV", "methods_and_checks": ["Plane-wave PAW DFT, with one adsorbate in a periodic slab's cell. A learned potential proposed the poses, r²SCAN+rVV10 relaxed the best, and the other functionals took its lowest structure, which they relaxed again on metals and left as it was elsewhere, so another form may be lower in them. Each value is for the lowest structure found in which the adsorbate stays whole, counted from the clean slab and the free adsorbate, and is negative for binding. A member that reacted in every start, or in effect in its lowest structure, is missing. Reactions weren't searched for and no barrier was calculated, so a member with no remark on a lower product may be only metastable too. Members can also differ in their cell, as each one's coverage shows, and unlike surfaces in their slab's thickness and in how fully they're ended."], "members": [{"member": "butane", "note": "0.7 per nm²; no bond to the surface; its class is unchecked against measurements", "r²SCAN+rVV10": -0.42, "rev-vdW-DF2": -0.36, "RPBE-D3": -0.48, "HSE06-D3": -0.46, "ωB97M-V": -0.46}, {"member": "BuNH2", "note": "0.7 per nm²; hydrogen-bonded; its class is unchecked against measurements", "r²SCAN+rVV10": -0.77, "rev-vdW-DF2": -0.7, "RPBE-D3": -0.78, "HSE06-D3": -0.8, "ωB97M-V": -0.8}, {"member": "BuOH", "note": "0.7 per nm²; hydrogen-bonded; its class is unchecked against measurements", "r²SCAN+rVV10": -0.96, "rev-vdW-DF2": -0.88, "RPBE-D3": -0.9, "HSE06-D3": -0.97, "ωB97M-V": -0.94}, {"member": "BuPO3H2", "note": "0.7 per nm²; hydrogen-bonded; its class is unchecked against measurements", "r²SCAN+rVV10": -1.58, "rev-vdW-DF2": -1.45, "RPBE-D3": -1.43, "HSE06-D3": -1.61, "ωB97M-V": -1.49}], "agreement": {"margin": 0.05, "all methods": {"on_each_member's_sign": {"agree": 4, "disagree": 0}, "on_each_pair's_order": {"agree": 6, "disagree": 0}}, "rev-vdW-DF2 against r²SCAN+rVV10": {"on_each_member's_sign": {"agree": 4, "disagree": 0}, "on_each_pair's_order": {"agree": 6, "disagree": 0}, "mean_difference": 0.085, "mean_absolute_difference_as_percent_of_the_mean_size": 9.1, "mean_absolute_difference_in_changes_between_members_as_percent_of_their_mean_size": 6.0}, "RPBE-D3 against r²SCAN+rVV10": {"on_each_member's_sign": {"agree": 4, "disagree": 0}, "on_each_pair's_order": {"agree": 6, "disagree": 0}, "mean_difference": 0.035, "mean_absolute_difference_as_percent_of_the_mean_size": 7.5, "mean_absolute_difference_in_changes_between_members_as_percent_of_their_mean_size": 19.1}, "HSE06-D3 against r²SCAN+rVV10": {"on_each_member's_sign": {"agree": 4, "disagree": 0}, "on_each_pair's_order": {"agree": 6, "disagree": 0}, "mean_difference": -0.0275, "mean_absolute_difference_as_percent_of_the_mean_size": 2.9, "mean_absolute_difference_in_changes_between_members_as_percent_of_their_mean_size": 2.5}, "ωB97M-V against r²SCAN+rVV10": {"on_each_member's_sign": {"agree": 4, "disagree": 0}, "on_each_pair's_order": {"agree": 6, "disagree": 0}, "mean_difference": 0.01, "mean_absolute_difference_as_percent_of_the_mean_size": 4.8, "mean_absolute_difference_in_changes_between_members_as_percent_of_their_mean_size": 12.0}}}]}